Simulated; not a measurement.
{"material": "I4/mcm TlSe(110) on Pmmm KAuO₂(011)", "family": "junctions of semiconductors and insulators", "design": {"substrate": "KAuO2", "film": "TlSe", "fit": 1}, "method": "One abrupt interface between two stoichiometric slabs in vacuum, at 0 K, with the film strained to the substrate. Indices are on the axes of each space group's standard setting. Each crystal was relaxed beforehand in r²SCAN+rVV10 in VASP. The learned potential PET-MAD ranked its faces and endings, and with D3 chose the arrangement, and but for magnetic metals and some other magnets set the film's thinning and inner displacements and each slab's far face, which DFT holds as they are. r²SCAN+rVV10 in our DFT code (PAW, 480 eV, dipole correction) relaxed up to 6 Å on each side of the interface, and the same atoms of each slab alone, for up to three pairs of endings. The values are those of the pair with the highest work of separation less the cost of its two cuts, which is the potential's less what the bare slabs gain in DFT. Band edges are those of the unstrained bulk crystals in HSE06, plus any spin–orbit shift from r²SCAN in VASP, lined up by the atoms' potentials in each slab's middle, and followed to the interface along any field there.", "check_against_measurements": {"summary": "The valence offsets were compared with published measurements on 103 pairs, whatever face was measured, and the conduction offsets on 40, many of them derived from measured gaps. They were 0.91 and 0.93 eV off (root mean square). Half of the valence offsets were within 0.38 eV, but 19 missed by over 1 eV, and the worst by 3.9 eV. Sorted afterwards, those with a face that is said to be made neutral by a partly filled plane, or with a warning of a field, did no better than predicting no change, and those with a gap of over 6 eV were about 1.2 eV off. The work and the dipole are unchecked. About a fifth of the library was added after this comparison: most of its magnets, ordered alloys and semimetals, every crystal of over 24 atoms, and those with Pr, Nd or a noble gas.", "properties": {"valence offset": {"bar": "missed, with a mean error in a change of 0.92 eV, against a bar of 0.35 and 1.76 for predicting no change", "least_change_taken_as_resolved": "0.95 eV"}, "conduction offset": {"bar": "missed, with a mean error in a change of 0.70 eV, against a bar of 0.35 and 1.42 for predicting no change", "least_change_taken_as_resolved": "0.95 eV"}}}, "warnings": ["Spin–orbit coupling may close or invert TlSe's gap, which these edges don't allow for, so they may be out by a few tenths of an eV.", "Nothing tests how far the two crystals would react in time, or whether this interface could be grown. Other faces, endings or oxygen contents can give very different values."], "caution": "Some of these results are doubtful; see the notes after them.", "substrate": {"formula": "KAuO2", "space_group": "Pmmm", "lattice_lengths_A": [3.025, 3.519, 5.806], "face": "(011)", "cells_in_the_ending": 1, "outer_planes_before_relaxing": "O, KAu at 0.7 Å, O at 1.4 Å", "on_the_relaxed_bare_face": "each element's outermost atom lies at a depth of 0.0 Å for O, 0.5 Å for Au and 0.5 Å for K", "hse06_gap_eV": 2.9, "r2scan_rvv10_gap_without_spin_orbit_coupling_eV": 1.52, "spin_orbit_coupling_included": true, "bare_ionisation_energy_eV": 6.01, "bare_electron_affinity_eV": 3.11}, "film": {"formula": "TlSe", "space_group": "I4/mcm", "lattice_lengths_A": [8.043, 8.043, 7.039], "face": "(110)", "cells_in_the_ending": 1, "outer_planes_before_relaxing": "Tl, Se at 0.8 Å, Tl₂Se₂ at 2.8 Å (the cut goes through a plane of Tl₂, and leaves it partly filled, with Tl)", "on_the_relaxed_bare_face": "each element's outermost atom lies at a depth of 0.0 Å for Tl and 0.4 Å for Se", "note": "The lattice lengths are the unstrained crystal's, and the bare levels the strained film's.", "hse06_gap_eV": 0.52, "r2scan_rvv10_gap_without_spin_orbit_coupling_eV": 0.17, "spin_orbit_coupling_included": true, "bare_ionisation_energy_eV": 4.48, "bare_electron_affinity_eV": 3.95}, "fit": "2 cells of TlSe(110) on 4 of KAuO₂(011), with [1-1-1] along [01-1], in 82.1 Å² and 192 atoms; the film is strained by +4.4% and −1.7% in the plane and −0.7% along its normal", "values": {"valence_offset_eV": 1.71, "conduction_offset_eV": -0.66, "work_of_separation_J_per_m2": 0.28, "shortest_distance_across_A": 2.87, "interface_dipole_eV": 0.18, "alignment": "straddling (type I), with the lower conduction edge in TlSe and the higher valence edge in TlSe"}, "standard_errors": {}, "definitions": {"valence_offset_eV": "The film's valence edge less the substrate's.", "conduction_offset_eV": "The film's conduction edge less the substrate's.", "work_of_separation_J_per_m2": "The energy to part the interface into two relaxed slabs, with the film still strained.", "shortest_distance_across_A": "The shortest distance between an atom of the substrate and one of the film.", "interface_dipole_eV": "How far joining raises the film's levels against the substrate's, from where a common vacuum level puts them."}, "search": ["the learned potential PET-MAD, with D3's dispersion, relaxed 32 placings, and has a work of separation of 0.28 J/m² for this one", "KAuO₂ ends, before relaxing and in one cell of its face, in O, KAu at 0.7 Å, O at 1.4 Å", "TlSe ends, before relaxing and in one cell of its face, in Tl, Se at 0.8 Å, Tl₂Se₂ at 2.8 Å (the cut goes through a plane of Tl₂, and leaves it partly filled, with Tl)"], "other_endings": [], "bonding": "shortest distance across 2.87 Å (Tl–O, the film's atom first); contacts within 1.17 times their covalent radii and 0.7 Å of both atoms' shortest: Se–K 1.2 per nm² at 3.32 Å, Tl–K 1.2 per nm² at 3.64 Å", "structure": {"cell_A": [[0.0, 6.789, 0.0], [-12.1, 0.0, 0.0], [0.0, 0.0, 60.48]], "symbols": "O K Au O O K Au O O K Au O O K Au O O K Au O O K Au O O K Au O O K Au O O K Au O O K Au O O K Au O O K Au O O K Au O O K Au O O K Au O O K Au O O K Au O O K Au O O K Au O O K Au O O K Au O O K Au O O K Au O O K Au O O K Au O O K Au O O K Au O O K Au O O K Au O O K Au O O K Au O O K Au O Tl Se Tl Tl Se Se Se Tl Tl Se Tl Tl Se Se Se Tl Tl Se Tl Tl Se Se Se Tl Tl Se Tl Tl Se Se Se Tl Tl Se Tl Tl Se Se Se Tl Tl Se Tl Tl Se Se Se Tl Tl Se Tl Tl Se Se Se Tl Tl Se Tl Tl Se Se Se Tl", "substrate_atoms": 128, "positions_from_the_learned_potential_A": [[-7.56, 1.45, 7.0], [-9.07, 6.14, 7.56], [-9.07, 2.68, 7.47], [-7.56, 3.92, 7.96], [-7.56, 6.4, 9.9], [-9.07, 4.16, 10.48], [-9.07, 0.76, 10.55], [-7.56, 1.93, 11.19], [-7.56, 4.59, 12.82], [-9.07, 2.33, 13.52], [-9.07, 5.73, 13.52], [-7.56, 0.08, 14.21], [-7.56, 2.76, 15.83], [-9.07, 0.51, 16.53], [-9.07, 3.9, 16.53], [-7.56, 5.04, 17.22], [-7.56, 0.94, 18.84], [-9.07, 5.47, 19.53], [-9.07, 2.08, 19.53], [-7.56, 3.22, 20.23], [-7.56, 5.9, 21.85], [-9.07, 3.65, 22.54], [-9.07, 0.25, 22.54], [-7.56, 1.4, 23.24], [-7.57, 4.06, 24.87], [-9.08, 1.81, 25.58], [-9.08, 5.22, 25.53], [-7.57, 6.38, 26.17], [-7.57, 2.12, 28.03], [-9.08, 6.67, 28.58], [-9.08, 3.34, 28.59], [-7.55, 4.55, 29.08], [-4.53, 1.45, 7.0], [-6.04, 6.14, 7.56], [-6.05, 2.68, 7.47], [-4.53, 3.92, 7.96], [-4.54, 6.4, 9.9], [-6.05, 4.16, 10.48], [-6.05, 0.76, 10.55], [-4.54, 1.93, 11.19], [-4.54, 4.59, 12.82], [-6.05, 2.33, 13.52], [-6.05, 5.73, 13.52], [-4.54, 0.08, 14.21], [-4.54, 2.76, 15.83], [-6.05, 0.51, 16.53], [-6.05, 3.9, 16.53], [-4.54, 5.04, 17.22], [-4.54, 0.94, 18.84], [-6.05, 5.47, 19.53], [-6.05, 2.08, 19.53], [-4.54, 3.22, 20.23], [-4.54, 5.9, 21.85], [-6.05, 3.65, 22.54], [-6.05, 0.25, 22.54], [-4.54, 1.4, 23.24], [-4.54, 4.06, 24.88], [-6.05, 1.83, 25.53], [-6.05, 5.22, 25.51], [-4.55, 6.38, 26.17], [-4.54, 2.13, 27.99], [-6.07, 6.72, 28.4], [-6.05, 3.35, 28.52], [-4.56, 4.6, 28.98], [-1.51, 1.45, 7.0], [-3.02, 6.14, 7.56], [-3.02, 2.68, 7.47], [-1.51, 3.92, 7.96], [-1.51, 6.4, 9.9], [-3.02, 4.16, 10.48], [-3.02, 0.76, 10.55], [-1.51, 1.93, 11.19], [-1.51, 4.59, 12.82], [-3.02, 2.33, 13.52], [-3.02, 5.73, 13.52], [-1.51, 0.08, 14.21], [-1.51, 2.76, 15.83], [-3.02, 0.51, 16.53], [-3.02, 3.9, 16.53], [-1.51, 5.04, 17.22], [-1.51, 0.94, 18.84], [-3.02, 5.47, 19.53], [-3.02, 2.08, 19.53], [-1.51, 3.22, 20.23], [-1.51, 5.9, 21.85], [-3.02, 3.65, 22.54], [-3.02, 0.25, 22.54], [-1.51, 1.4, 23.24], [-1.52, 4.05, 24.9], [-3.02, 1.81, 25.57], [-3.03, 5.22, 25.54], [-1.52, 6.37, 26.2], [-1.52, 2.13, 28.02], [-3.02, 6.72, 28.66], [-3.03, 3.38, 28.52], [-1.51, 4.58, 29.04], [-10.58, 1.45, 7.0], [-12.09, 6.14, 7.56], [-12.1, 2.68, 7.47], [-10.58, 3.92, 7.96], [-10.59, 6.4, 9.9], [-12.1, 4.16, 10.48], [-12.1, 0.76, 10.55], [-10.59, 1.93, 11.19], [-10.59, 4.59, 12.82], [0.0, 2.33, 13.52], [0.0, 5.73, 13.52], [-10.59, 0.08, 14.21], [-10.59, 2.76, 15.83], [0.0, 0.51, 16.53], [0.0, 3.9, 16.53], [-10.59, 5.04, 17.22], [-10.59, 0.94, 18.84], [0.0, 5.47, 19.53], [0.0, 2.08, 19.53], [-10.59, 3.22, 20.23], [-10.59, 5.9, 21.85], [0.0, 3.65, 22.54], [0.0, 0.25, 22.54], [-10.59, 1.4, 23.24], [-10.59, 4.05, 24.89], [-0.0, 1.81, 25.56], [-0.01, 5.21, 25.54], [-10.59, 6.37, 26.2], [-10.59, 2.12, 28.06], [-12.09, 6.66, 28.48], [-0.01, 3.35, 28.56], [-10.6, 4.54, 29.13], [-2.92, 6.74, 53.48], [-5.97, 1.65, 53.05], [-7.4, 0.69, 51.01], [-4.54, 2.62, 51.03], [-2.03, 1.52, 50.95], [-3.86, 5.19, 50.95], [-5.97, 1.66, 48.95], [-5.96, 5.06, 48.13], [-2.94, 6.76, 48.11], [-2.94, 3.36, 47.35], [-4.45, 2.52, 45.3], [-7.48, 0.81, 45.3], [-4.96, 6.66, 45.3], [-6.98, 3.45, 45.3], [-2.94, 3.36, 43.24], [-2.94, 6.76, 42.48], [-5.97, 5.06, 42.46], [-5.97, 1.66, 41.71], [-7.48, 0.82, 39.65], [-4.46, 2.51, 39.65], [-1.93, 1.57, 39.65], [-3.95, 5.15, 39.65], [-5.97, 1.66, 37.6], [-5.93, 5.04, 36.83], [-2.93, 6.76, 36.84], [-2.91, 3.4, 36.02], [-4.35, 2.38, 33.99], [-7.51, 0.87, 34.0], [-5.01, 6.6, 34.05], [-6.88, 3.44, 34.09], [-2.96, 3.27, 31.91], [-6.06, 4.91, 31.52], [-8.97, 3.34, 53.48], [-12.02, 5.04, 53.05], [-1.35, 4.08, 51.01], [-10.59, 6.01, 51.03], [-8.08, 4.91, 50.95], [-9.91, 1.79, 50.95], [-12.02, 5.06, 48.95], [-12.01, 1.66, 48.13], [-8.99, 3.37, 48.11], [-8.99, 6.75, 47.35], [-10.5, 5.91, 45.3], [-1.43, 4.21, 45.3], [-11.01, 3.27, 45.3], [-0.93, 0.06, 45.3], [-8.99, 6.76, 43.24], [-8.99, 3.36, 42.48], [-12.02, 1.67, 42.46], [-12.02, 5.06, 41.71], [-1.43, 4.21, 39.65], [-10.51, 5.9, 39.65], [-7.98, 4.96, 39.65], [-10.0, 1.76, 39.65], [-12.02, 5.06, 37.6], [-12.02, 1.68, 36.77], [-8.98, 3.38, 36.83], [-9.04, 6.72, 35.98], [-10.47, 5.87, 33.87], [-1.55, 4.35, 33.9], [-11.11, 3.28, 33.97], [-0.87, 0.13, 33.9], [-8.97, 0.07, 31.9], [-11.94, 1.89, 31.5]], "relaxed_positions_A": [[-7.56, 1.45, 7.0], [-9.07, 6.14, 7.56], [-9.07, 2.68, 7.47], [-7.56, 3.92, 7.96], [-7.56, 6.4, 9.9], [-9.07, 4.16, 10.48], [-9.07, 0.76, 10.55], [-7.56, 1.93, 11.19], [-7.56, 4.59, 12.82], [-9.07, 2.33, 13.52], [-9.07, 5.73, 13.52], [-7.56, 0.08, 14.21], [-7.56, 2.76, 15.83], [-9.07, 0.51, 16.53], [-9.07, 3.9, 16.53], [-7.56, 5.04, 17.22], [-7.56, 0.94, 18.84], [-9.07, 5.47, 19.53], [-9.07, 2.08, 19.53], [-7.56, 3.22, 20.23], [-7.56, 5.9, 21.85], [-9.07, 3.65, 22.54], [-9.07, 0.25, 22.54], [-7.56, 1.4, 23.24], [-7.57, 4.05, 24.87], [-9.08, 1.81, 25.59], [-9.08, 5.21, 25.53], [-7.57, 6.36, 26.18], [-7.57, 2.12, 28.01], [-9.08, 6.68, 28.59], [-9.08, 3.34, 28.57], [-7.56, 4.55, 29.07], [-4.53, 1.45, 7.0], [-6.04, 6.14, 7.56], [-6.05, 2.68, 7.47], [-4.53, 3.92, 7.96], [-4.54, 6.4, 9.9], [-6.05, 4.16, 10.48], [-6.05, 0.76, 10.55], [-4.54, 1.93, 11.19], [-4.54, 4.59, 12.82], [-6.05, 2.33, 13.52], [-6.05, 5.73, 13.52], [-4.54, 0.08, 14.21], [-4.54, 2.76, 15.83], [-6.05, 0.51, 16.53], [-6.05, 3.9, 16.53], [-4.54, 5.04, 17.22], [-4.54, 0.94, 18.84], [-6.05, 5.47, 19.53], [-6.05, 2.08, 19.53], [-4.54, 3.22, 20.23], [-4.54, 5.9, 21.85], [-6.05, 3.65, 22.54], [-6.05, 0.25, 22.54], [-4.54, 1.4, 23.24], [-4.54, 4.06, 24.87], [-6.05, 1.82, 25.54], [-6.05, 5.21, 25.52], [-4.54, 6.37, 26.18], [-4.54, 2.14, 27.97], [-6.07, 6.73, 28.42], [-6.06, 3.35, 28.51], [-4.56, 4.59, 28.99], [-1.51, 1.45, 7.0], [-3.02, 6.14, 7.56], [-3.02, 2.68, 7.47], [-1.51, 3.92, 7.96], [-1.51, 6.4, 9.9], [-3.02, 4.16, 10.48], [-3.02, 0.76, 10.55], [-1.51, 1.93, 11.19], [-1.51, 4.59, 12.82], [-3.02, 2.33, 13.52], [-3.02, 5.73, 13.52], [-1.51, 0.08, 14.21], [-1.51, 2.76, 15.83], [-3.02, 0.51, 16.53], [-3.02, 3.9, 16.53], [-1.51, 5.04, 17.22], [-1.51, 0.94, 18.84], [-3.02, 5.47, 19.53], [-3.02, 2.08, 19.53], [-1.51, 3.22, 20.23], [-1.51, 5.9, 21.85], [-3.02, 3.65, 22.54], [-3.02, 0.25, 22.54], [-1.51, 1.4, 23.24], [-1.52, 4.05, 24.88], [-3.03, 1.8, 25.58], [-3.03, 5.21, 25.54], [-1.52, 6.36, 26.2], [-1.52, 2.13, 28.0], [-3.02, 6.72, 28.66], [-3.03, 3.37, 28.51], [-1.51, 4.58, 29.01], [-10.58, 1.45, 7.0], [-12.09, 6.14, 7.56], [-12.1, 2.68, 7.47], [-10.58, 3.92, 7.96], [-10.59, 6.4, 9.9], [-12.1, 4.16, 10.48], [-12.1, 0.76, 10.55], [-10.59, 1.93, 11.19], [-10.59, 4.59, 12.82], [0.0, 2.33, 13.52], [0.0, 5.73, 13.52], [-10.59, 0.08, 14.21], [-10.59, 2.76, 15.83], [0.0, 0.51, 16.53], [0.0, 3.9, 16.53], [-10.59, 5.04, 17.22], [-10.59, 0.94, 18.84], [0.0, 5.47, 19.53], [0.0, 2.08, 19.53], [-10.59, 3.22, 20.23], [-10.59, 5.9, 21.85], [0.0, 3.65, 22.54], [0.0, 0.25, 22.54], [-10.59, 1.4, 23.24], [-10.59, 4.05, 24.88], [-0.01, 1.81, 25.57], [-0.01, 5.21, 25.54], [-10.59, 6.36, 26.2], [-10.59, 2.12, 28.04], [-12.09, 6.66, 28.48], [-0.01, 3.36, 28.54], [-10.6, 4.55, 29.09], [-2.92, 6.74, 53.42], [-5.97, 1.65, 52.99], [-7.39, 0.69, 50.95], [-4.54, 2.62, 50.97], [-2.03, 1.52, 50.9], [-3.85, 5.19, 50.89], [-5.96, 1.67, 48.9], [-5.96, 5.06, 48.07], [-2.94, 6.77, 48.05], [-2.94, 3.36, 47.3], [-4.45, 2.52, 45.24], [-7.48, 0.82, 45.24], [-4.95, 6.67, 45.24], [-6.97, 3.46, 45.24], [-2.94, 3.37, 43.19], [-2.93, 6.76, 42.43], [-5.96, 5.07, 42.4], [-5.96, 1.67, 41.65], [-7.47, 0.82, 39.59], [-4.45, 2.51, 39.6], [-1.93, 1.57, 39.59], [-3.95, 5.15, 39.59], [-5.96, 1.67, 37.54], [-5.94, 5.04, 36.83], [-2.94, 6.77, 36.8], [-2.91, 3.4, 36.04], [-4.36, 2.41, 34.0], [-7.49, 0.85, 34.01], [-4.99, 6.62, 34.02], [-6.9, 3.45, 34.05], [-2.95, 3.3, 31.92], [-6.08, 4.92, 31.51], [-8.97, 3.34, 53.42], [-12.02, 5.05, 52.99], [-1.34, 4.09, 50.95], [-10.59, 6.02, 50.97], [-8.08, 4.91, 50.9], [-9.9, 1.8, 50.89], [-12.01, 5.06, 48.9], [-12.01, 1.67, 48.07], [-8.99, 3.37, 48.05], [-8.99, 6.76, 47.3], [-10.5, 5.91, 45.24], [-1.43, 4.21, 45.24], [-11.0, 3.27, 45.24], [-0.92, 0.06, 45.24], [-8.99, 6.76, 43.19], [-8.98, 3.37, 42.43], [-12.01, 1.67, 42.4], [-12.01, 5.06, 41.65], [-1.42, 4.22, 39.59], [-10.5, 5.91, 39.6], [-7.98, 4.97, 39.59], [-10.0, 1.76, 39.59], [-12.01, 5.06, 37.54], [-12.03, 1.68, 36.8], [-8.99, 3.37, 36.79], [-9.03, 6.73, 35.99], [-10.48, 5.89, 33.89], [-1.53, 4.33, 33.93], [-11.08, 3.29, 33.97], [-0.89, 0.13, 33.9], [-8.98, 0.08, 31.9], [-11.91, 1.89, 31.51]], "largest_force_eV_per_A": 0.029}, "notes_on_the_results": {"warnings": ["TlSe's bare levels, and so the dipole, are those of its partly filled plane, and may be far from a real surface's. So may the line-up, where the crystals hardly bond."]}, "run_times": ["structure search with the learned potential PET-MAD and D3 (192 atoms): 468 s on 16 vCPUs (AMD EPYC).", "r²SCAN+rVV10 potentials and edges of a bulk crystal in our DFT code, 2 runs (4 to 8 atoms): 5 to 18 s each on 16 vCPUs (AMD EPYC, Intel Xeon).", "HSE06 band edges of a bulk crystal in our DFT code, 2 runs (4 to 8 atoms): 8 to 10 s each on 16 vCPUs (AMD EPYC, Intel Xeon).", "r²SCAN+rVV10 relaxation of a slab in our DFT code, 3 runs (64 to 192 atoms): 197 to 2,000 s each on 16 vCPUs (Intel Xeon).", "r²SCAN+rVV10 single point of a slab in our DFT code, 3 runs (64 to 192 atoms): 65 to 670 s each on 16 vCPUs (Intel Xeon)."]}